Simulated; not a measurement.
{"material": "Pmmn Ag₃Sn(001) on P4/nmm BaHCl(001)", "family": "metals on semiconductors and insulators", "design": {"substrate": "BaHCl", "film": "Ag3Sn", "fit": 1}, "method": "One abrupt interface between two stoichiometric slabs in vacuum, at 0 K, with the film strained to the substrate. Indices are on the axes of each space group's standard setting. Each crystal was relaxed beforehand in r²SCAN+rVV10 in VASP. The learned potential PET-MAD ranked its faces and endings, and with D3 chose the arrangement, and but for magnetic metals and some other magnets set the film's thinning and inner displacements and each slab's far face, which DFT holds as they are. r²SCAN+rVV10 in our DFT code (PAW, 480 eV, dipole correction) relaxed up to 6 Å on each side of the interface, and the same atoms of each slab alone, for up to three pairs of endings. The values are those of the pair with the highest work of separation less the cost of its two cuts, which is the potential's less what the bare slabs gain in DFT. Band edges are those of the unstrained bulk crystals in HSE06, plus any spin–orbit shift from r²SCAN in VASP, lined up by the atoms' potentials in each slab's middle, and followed to the interface along any field there.", "check_against_measurements": {"summary": "The barriers were compared with published measurements on 249 pairs, whatever face was measured and with a pair's two barriers related by its measured gap, and were 0.45 eV off for electrons and 0.53 for holes (root mean square), with the largest misses on wide gaps. Their differences between two substrates under one metal beat predicting none, though for electrons only narrowly without the gaps of over 5 eV, but those between two metals on one substrate didn't: they were 0.44 eV off against 0.38, though 70% of those measured at 0.2 eV or more had the right sign. The works were compared with those of 62 pairs, mostly from liquid drops on ceramics or glass and then raised by 28% (the median by which the solid metals' calculated surface energies exceed their liquids' measured surface tensions), and were 0.76 J/m² too high on average, most of all on nitrides, SiC and diamond, and their differences were worse than predicting none (1.04 against 0.54 J/m²). The dipole is unchecked. Where two metals' barriers were calculated to differ by 0.65 eV or more, the measured difference was typically a third of that, so a ranking of metals is the calculation's, and may not hold in real contacts. The 25 electron barriers that were calculated at 0.6 eV or less, with 1.5 eV or more for holes, were 0.5 eV too low on average. About a fifth of the library was added after this comparison: most of its magnets, ordered alloys and semimetals, every crystal of over 24 atoms, and those with Pr, Nd or a noble gas. Eleven electron barriers with those metals, seven of them Cr's, were then 0.77 eV off, or 0.43 without Cr on BN, which was 2.2 eV too low. Three more were stopped unfinished.", "properties": {"electron barrier": {"bar": "missed, with an error in a change of substrate of 0.63 eV, against a bar of 0.40 and 1.31 for predicting no change", "least_change_taken_as_resolved": "0.65 eV"}, "hole barrier": {"bar": "missed, with an error in a change of substrate of 0.80 eV, against a bar of 0.40 and 1.71 for predicting no change", "least_change_taken_as_resolved": "0.8 eV"}}, "failed": {"a barrier's change between two metals on one substrate": "an error of 0.44 eV, against a bar of 0.40 and 0.38 for predicting no change", "work of separation": "an error in a change of 1.04 J/m², against a bar of 0.45 and 0.54 for predicting no change"}}, "known_limit": "Against measurements of liquid metals on crystals with a gap, this method's works of separation did worse than predicting no change. They are those of ideal, clean faces, and can be many times the measured ones, above all on diamond, SiC and nitrides.", "warnings": ["Nothing tests how far the two crystals would react in time, or whether this interface could be grown. Other faces, endings or oxygen contents can give very different values."], "substrate": {"formula": "BaHCl", "space_group": "P4/nmm", "lattice_lengths_A": [4.369, 4.369, 7.188], "face": "(001)", "cells_in_the_ending": 1, "outer_planes_before_relaxing": "Cl, Ba at 1.0 Å, H₂ at 2.5 Å", "on_the_relaxed_bare_face": "each element's outermost atom lies at a depth of 0.0 Å for Cl, 1.0 Å for Ba and 2.5 Å for H", "hse06_gap_eV": 4.43, "r2scan_rvv10_gap_without_spin_orbit_coupling_eV": 3.65, "spin_orbit_coupling_included": true, "bare_ionisation_energy_eV": 6.41, "bare_electron_affinity_eV": 1.98}, "film": {"formula": "Ag3Sn", "space_group": "Pmmn", "lattice_lengths_A": [4.764, 6.022, 5.165], "face": "(001)", "cells_in_the_ending": 1, "outer_planes_before_relaxing": "AgSn, Ag₂ at 0.9 Å, Ag₂ at 2.6 Å", "on_the_relaxed_bare_face": "each element's outermost atom lies at a depth of 0.0 Å for Sn and 0.2 Å for Ag", "note": "The lattice lengths are the unstrained crystal's, and the bare levels the strained film's.", "bare_work_function_eV": 4.39}, "fit": "4 cells of Ag₃Sn(001) on 6 of BaHCl(001), with [010] along [110], in 114.5 Å² and 204 atoms; the film is strained by +2.6% and −2.7% in the plane and +0.1% along its normal", "values": {"electron_barrier_eV": 2.28, "hole_barrier_eV": 2.16, "work_of_separation_J_per_m2": 0.33, "shortest_distance_across_A": 2.87, "interface_dipole_eV": 0.14}, "standard_errors": {}, "definitions": {"electron_barrier_eV": "The substrate's conduction edge less the Fermi level.", "hole_barrier_eV": "The Fermi level less the substrate's valence edge.", "work_of_separation_J_per_m2": "The energy to part the interface into two relaxed slabs, with the film still strained.", "shortest_distance_across_A": "The shortest distance between an atom of the substrate and one of the film.", "interface_dipole_eV": "How far joining raises the film's levels against the substrate's, from where a common vacuum level puts them."}, "search": ["the learned potential PET-MAD, with D3's dispersion, relaxed 32 placings, and has a work of separation of 0.40 J/m² for this one", "BaHCl ends, before relaxing and in one cell of its face, in Cl, Ba at 1.0 Å, H₂ at 2.5 Å", "Ag₃Sn ends, before relaxing and in one cell of its face, in AgSn, Ag₂ at 0.9 Å, Ag₂ at 2.6 Å"], "other_endings": [], "bonding": "shortest distance across 2.87 Å (Ag–Cl, the film's atom first); contacts within 1.17 times their covalent radii and 0.7 Å of both atoms' shortest: Ag–Cl 0.9 per nm² at 2.87 Å, Sn–Ba 1.7 per nm² at 3.83–3.86 Å, Ag–Ba 1.7 per nm² at 3.98–4.01 Å", "structure": {"cell_A": [[4.369, 4.369, 0.0], [-13.107, 13.107, 0.0], [0.0, 0.0, 50.4]], "symbols": "Cl Ba H H Ba Cl Cl Ba H H Ba Cl Cl Ba H H Ba Cl Cl Ba H H Ba Cl Cl Ba H H Ba Cl Cl Ba H H Ba Cl Cl Ba H H Ba Cl Cl Ba H H Ba Cl Cl Ba H H Ba Cl Cl Ba H H Ba Cl Cl Ba H H Ba Cl Cl Ba H H Ba Cl Cl Ba H H Ba Cl Cl Ba H H Ba Cl Cl Ba H H Ba Cl Cl Ba H H Ba Cl Cl Ba H H Ba Cl Cl Ba H H Ba Cl Sn Ag Ag Ag Ag Ag Ag Sn Sn Ag Ag Ag Ag Ag Ag Sn Sn Ag Ag Ag Ag Ag Ag Sn Sn Ag Ag Ag Ag Ag Ag Sn Sn Ag Ag Ag Ag Ag Ag Sn Sn Ag Ag Ag Ag Ag Ag Sn Sn Ag Ag Ag Ag Ag Ag Sn Sn Ag Ag Ag Ag Ag Ag Sn Sn Ag Ag Ag Ag Ag Ag Sn Sn Ag Ag Ag Ag Ag Ag Sn Sn Ag Ag Ag Ag Ag Ag Sn Sn Ag Ag Ag Ag Ag Ag Sn", "substrate_atoms": 108, "positions_from_the_learned_potential_A": [[-6.55, 8.74, 7.35], [-8.74, 10.92, 8.39], [-4.37, 13.1, 9.88], [-6.56, 10.92, 9.88], [-6.56, 8.74, 11.37], [-8.74, 10.92, 12.36], [-6.55, 8.74, 14.56], [-8.74, 10.92, 15.56], [-4.37, 13.11, 17.06], [-6.55, 10.92, 17.06], [-6.55, 8.74, 18.55], [-8.74, 10.92, 19.55], [-6.55, 8.74, 21.75], [-8.72, 10.92, 22.77], [-8.71, 8.76, 24.23], [-6.57, 10.9, 24.23], [-6.55, 8.73, 25.84], [-8.7, 10.97, 26.61], [-6.55, 13.11, 7.35], [-8.74, 15.29, 8.39], [-8.74, 13.1, 9.88], [-6.56, 15.29, 9.88], [-6.56, 13.11, 11.37], [-8.74, 15.29, 12.36], [-6.55, 13.11, 14.56], [-8.74, 15.29, 15.56], [-8.74, 13.11, 17.06], [-6.55, 15.29, 17.06], [-6.55, 13.11, 18.55], [-8.74, 15.29, 19.55], [-6.55, 13.11, 21.75], [-8.74, 15.29, 22.81], [-8.74, 13.08, 24.2], [-10.89, 10.92, 24.21], [-6.53, 13.09, 25.72], [-8.73, 15.24, 26.37], [-2.18, 4.37, 7.35], [-4.37, 6.55, 8.39], [-0.0, 8.73, 9.88], [-2.19, 6.55, 9.88], [-2.19, 4.37, 11.37], [-4.37, 6.55, 12.36], [-2.18, 4.37, 14.56], [-4.37, 6.55, 15.56], [-0.0, 8.74, 17.06], [-2.18, 6.55, 17.06], [-2.18, 4.37, 18.55], [-4.37, 6.55, 19.55], [-2.18, 4.37, 21.75], [-4.37, 6.56, 22.77], [-4.37, 4.39, 24.21], [-2.21, 6.54, 24.2], [-2.2, 4.36, 25.74], [-4.31, 6.59, 26.59], [-2.18, 8.74, 7.35], [-4.37, 10.92, 8.39], [-4.37, 8.73, 9.88], [-2.19, 10.92, 9.88], [-2.19, 8.74, 11.37], [-4.37, 10.92, 12.36], [-2.18, 8.74, 14.56], [-4.37, 10.92, 15.56], [-4.37, 8.74, 17.06], [-2.18, 10.92, 17.06], [-2.18, 8.74, 18.55], [-4.37, 10.92, 19.55], [-2.18, 8.74, 21.75], [-4.37, 10.92, 22.83], [-4.39, 8.71, 24.22], [-6.53, 6.57, 24.23], [-2.19, 8.75, 25.7], [-4.37, 10.9, 26.43], [-10.92, 13.11, 7.35], [0.0, 2.18, 8.39], [-8.74, 17.47, 9.88], [2.18, 2.18, 9.88], [-10.93, 13.11, 11.37], [-0.0, 2.18, 12.36], [-10.92, 13.11, 14.56], [-0.0, 2.18, 15.56], [0.0, 0.0, 17.06], [2.18, 2.18, 17.06], [-10.92, 13.11, 18.55], [-0.0, 2.18, 19.55], [-10.92, 13.11, 21.75], [-0.0, 2.18, 22.79], [4.36, 4.38, 24.24], [2.16, 2.18, 24.23], [-10.93, 13.09, 25.74], [0.02, 2.2, 26.6], [2.19, 4.37, 7.35], [0.0, 6.55, 8.39], [-0.0, 4.37, 9.88], [2.18, 6.55, 9.88], [2.18, 4.37, 11.37], [0.0, 6.55, 12.36], [2.18, 4.37, 14.56], [0.0, 6.55, 15.56], [-0.0, 4.37, 17.06], [2.18, 6.55, 17.06], [2.18, 4.37, 18.55], [0.0, 6.55, 19.55], [2.18, 4.37, 21.75], [0.0, 6.54, 22.81], [0.0, 4.34, 24.23], [2.19, 6.54, 24.24], [2.18, 4.37, 25.81], [-0.06, 6.55, 26.37], [-2.67, 5.9, 43.05], [-0.48, 8.08, 42.79], [0.03, 5.32, 42.18], [-2.09, 3.19, 42.18], [-1.6, 6.96, 40.42], [-3.74, 4.82, 40.41], [-1.03, 4.25, 39.63], [1.15, 6.44, 39.58], [-2.67, 5.89, 37.84], [-0.48, 8.07, 37.81], [0.06, 5.35, 36.97], [-2.12, 3.16, 36.97], [-1.57, 6.98, 35.28], [-3.76, 4.8, 35.28], [-1.03, 4.25, 34.44], [1.16, 6.44, 34.42], [-2.68, 5.89, 32.67], [-0.5, 8.09, 32.62], [0.08, 5.38, 31.87], [-2.12, 3.16, 31.91], [-1.56, 7.0, 30.08], [-3.76, 4.79, 30.04], [-1.04, 4.26, 29.46], [1.17, 6.47, 29.33], [-5.95, 9.17, 43.05], [-3.76, 11.36, 42.79], [-3.24, 8.59, 42.18], [-5.37, 6.47, 42.18], [-4.88, 10.24, 40.42], [-7.01, 8.1, 40.41], [-4.31, 7.53, 39.63], [-2.12, 9.71, 39.58], [-5.94, 9.17, 37.84], [-3.76, 11.35, 37.81], [-3.21, 8.62, 36.97], [-5.4, 6.44, 36.97], [-4.85, 10.26, 35.28], [-7.04, 8.08, 35.28], [-4.31, 7.53, 34.44], [-2.12, 9.71, 34.42], [-5.98, 9.14, 32.69], [-3.77, 11.34, 32.57], [-3.25, 8.61, 31.84], [-5.42, 6.42, 31.79], [-4.92, 10.2, 30.05], [-7.04, 8.08, 29.97], [-4.3, 7.52, 29.35], [-2.17, 9.7, 29.33], [-9.23, 12.45, 43.05], [-7.04, 14.63, 42.79], [-6.52, 11.87, 42.18], [-8.65, 9.75, 42.18], [-8.15, 13.51, 40.42], [-10.29, 11.38, 40.41], [-7.58, 10.81, 39.63], [-5.4, 12.99, 39.58], [-9.22, 12.44, 37.84], [-7.04, 14.63, 37.81], [-6.49, 11.9, 36.97], [-8.67, 9.71, 36.97], [-8.13, 13.54, 35.28], [-10.31, 11.35, 35.28], [-7.58, 10.81, 34.44], [-5.4, 12.99, 34.42], [-9.21, 12.44, 32.65], [-7.02, 14.62, 32.63], [-6.49, 11.88, 31.84], [-8.7, 9.69, 31.8], [-8.11, 13.57, 30.07], [-10.34, 11.36, 30.07], [-7.61, 10.82, 29.36], [-5.41, 12.96, 29.32], [0.6, 2.62, 43.05], [2.79, 4.8, 42.79], [-9.8, 15.15, 42.18], [-11.92, 13.02, 42.18], [1.68, 3.68, 40.42], [-0.46, 1.55, 40.41], [-10.86, 14.08, 39.63], [-8.68, 16.27, 39.58], [0.61, 2.61, 37.84], [2.79, 4.8, 37.81], [-9.77, 15.18, 36.97], [-11.95, 12.99, 36.97], [1.7, 3.71, 35.28], [-0.48, 1.52, 35.28], [-10.86, 14.08, 34.44], [-8.67, 16.27, 34.42], [0.64, 2.65, 32.64], [2.8, 4.81, 32.62], [-9.73, 15.2, 31.88], [-11.96, 13.0, 31.92], [1.74, 3.76, 30.02], [-0.46, 1.54, 30.09], [-10.84, 14.1, 29.48], [-8.65, 16.3, 29.33]], "relaxed_positions_A": [[-6.55, 8.74, 7.35], [-8.74, 10.92, 8.39], [-4.37, 13.1, 9.88], [-6.56, 10.92, 9.88], [-6.56, 8.74, 11.37], [-8.74, 10.92, 12.36], [-6.55, 8.74, 14.56], [-8.74, 10.92, 15.56], [-4.37, 13.11, 17.06], [-6.55, 10.92, 17.06], [-6.55, 8.74, 18.55], [-8.74, 10.92, 19.55], [-6.55, 8.74, 21.75], [-8.72, 10.93, 22.72], [-8.71, 8.79, 24.21], [-6.57, 10.93, 24.21], [-6.54, 8.75, 25.74], [-8.66, 10.98, 26.72], [-6.55, 13.11, 7.35], [-8.74, 15.29, 8.39], [-8.74, 13.1, 9.88], [-6.56, 15.29, 9.88], [-6.56, 13.11, 11.37], [-8.74, 15.29, 12.36], [-6.55, 13.11, 14.56], [-8.74, 15.29, 15.56], [-8.74, 13.11, 17.06], [-6.55, 15.29, 17.06], [-6.55, 13.11, 18.55], [-8.74, 15.29, 19.55], [-6.55, 13.11, 21.75], [-8.73, 15.3, 22.76], [-8.73, 13.1, 24.22], [-10.89, 10.94, 24.22], [-6.52, 13.11, 25.69], [-8.72, 15.3, 26.49], [-2.18, 4.37, 7.35], [-4.37, 6.55, 8.39], [-0.0, 8.73, 9.88], [-2.19, 6.55, 9.88], [-2.19, 4.37, 11.37], [-4.37, 6.55, 12.36], [-2.18, 4.37, 14.56], [-4.37, 6.55, 15.56], [0.0, 8.74, 17.06], [-2.18, 6.55, 17.06], [-2.18, 4.37, 18.55], [-4.37, 6.55, 19.55], [-2.18, 4.37, 21.75], [-4.36, 6.57, 22.72], [-4.34, 4.41, 24.21], [-2.19, 6.56, 24.21], [-2.17, 4.38, 25.71], [-4.3, 6.62, 26.7], [-2.18, 8.74, 7.35], [-4.37, 10.92, 8.39], [-4.37, 8.73, 9.88], [-2.19, 10.92, 9.88], [-2.19, 8.74, 11.37], [-4.37, 10.92, 12.36], [-2.18, 8.74, 14.56], [-4.37, 10.92, 15.56], [-4.37, 8.74, 17.06], [-2.18, 10.92, 17.06], [-2.18, 8.74, 18.55], [-4.37, 10.92, 19.55], [-2.18, 8.74, 21.75], [-4.36, 10.93, 22.78], [-4.37, 8.72, 24.2], [-6.51, 6.58, 24.21], [-2.17, 8.77, 25.67], [-4.36, 10.92, 26.45], [-10.92, 13.11, 7.35], [0.0, 2.18, 8.39], [-8.74, 17.47, 9.88], [2.18, 2.18, 9.88], [-10.93, 13.11, 11.37], [0.0, 2.18, 12.36], [-10.92, 13.11, 14.56], [0.0, 2.18, 15.56], [0.0, 0.0, 17.06], [2.18, 2.18, 17.06], [-10.92, 13.11, 18.55], [0.0, 2.18, 19.55], [-10.92, 13.11, 21.75], [0.01, 2.19, 22.74], [4.38, 4.39, 24.22], [2.18, 2.2, 24.22], [-10.91, 13.12, 25.71], [0.03, 2.22, 26.7], [2.19, 4.37, 7.35], [0.0, 6.55, 8.39], [-0.0, 4.37, 9.88], [2.18, 6.55, 9.88], [2.18, 4.37, 11.37], [0.0, 6.55, 12.36], [2.18, 4.37, 14.56], [0.0, 6.55, 15.56], [0.0, 4.37, 17.06], [2.18, 6.55, 17.06], [2.18, 4.37, 18.55], [0.0, 6.55, 19.55], [2.18, 4.37, 21.75], [0.01, 6.56, 22.76], [0.01, 4.36, 24.22], [2.21, 6.56, 24.22], [2.2, 4.39, 25.73], [-0.0, 6.57, 26.48], [-2.73, 5.85, 43.14], [-0.54, 8.03, 42.89], [-0.02, 5.27, 42.28], [-2.15, 3.15, 42.27], [-1.65, 6.91, 40.51], [-3.79, 4.78, 40.51], [-1.08, 4.21, 39.72], [1.1, 6.39, 39.67], [-2.72, 5.85, 37.93], [-0.54, 8.03, 37.91], [0.01, 5.3, 37.07], [-2.17, 3.12, 37.07], [-1.63, 6.94, 35.38], [-3.81, 4.75, 35.38], [-1.08, 4.21, 34.54], [1.1, 6.39, 34.51], [-2.73, 5.86, 32.69], [-0.55, 8.05, 32.74], [0.04, 5.34, 31.95], [-2.18, 3.1, 31.97], [-1.6, 6.97, 30.17], [-3.84, 4.72, 30.16], [-1.09, 4.22, 29.56], [1.09, 6.42, 29.4], [-6.0, 9.13, 43.14], [-3.81, 11.31, 42.89], [-3.3, 8.55, 42.28], [-5.42, 6.42, 42.27], [-4.93, 10.19, 40.51], [-7.07, 8.05, 40.51], [-4.36, 7.49, 39.72], [-2.18, 9.67, 39.67], [-6.0, 9.12, 37.93], [-3.81, 11.31, 37.91], [-3.27, 8.58, 37.07], [-5.45, 6.39, 37.07], [-4.9, 10.22, 35.38], [-7.09, 8.03, 35.38], [-4.36, 7.49, 34.54], [-2.17, 9.67, 34.51], [-6.02, 9.1, 32.72], [-3.82, 11.3, 32.7], [-3.28, 8.58, 31.91], [-5.48, 6.38, 31.87], [-4.93, 10.19, 30.15], [-7.11, 8.01, 30.1], [-4.36, 7.47, 29.44], [-2.21, 9.67, 29.39], [-9.28, 12.4, 43.14], [-7.09, 14.59, 42.89], [-6.57, 11.83, 42.28], [-8.7, 9.7, 42.27], [-8.21, 13.47, 40.51], [-10.34, 11.33, 40.51], [-7.64, 10.76, 39.72], [-5.45, 12.94, 39.67], [-9.27, 12.4, 37.93], [-7.09, 14.58, 37.91], [-6.54, 11.85, 37.07], [-8.73, 9.67, 37.07], [-8.18, 13.49, 35.38], [-10.37, 11.31, 35.38], [-7.64, 10.76, 34.54], [-5.45, 12.95, 34.51], [-9.26, 12.39, 32.69], [-7.07, 14.57, 32.74], [-6.53, 11.84, 31.91], [-8.74, 9.64, 31.88], [-8.14, 13.53, 30.16], [-10.4, 11.28, 30.16], [-7.65, 10.77, 29.45], [-5.45, 12.91, 29.39], [0.55, 2.57, 43.14], [2.74, 4.76, 42.89], [-9.85, 15.1, 42.28], [-11.98, 12.98, 42.27], [1.62, 3.64, 40.51], [-0.51, 1.5, 40.51], [-10.91, 14.04, 39.72], [-8.73, 16.22, 39.67], [0.56, 2.57, 37.93], [2.74, 4.75, 37.91], [-9.82, 15.13, 37.07], [-12.0, 12.95, 37.07], [1.65, 3.66, 35.38], [-0.54, 1.48, 35.38], [-10.91, 14.04, 34.54], [-8.73, 16.22, 34.51], [0.58, 2.59, 32.64], [2.75, 4.76, 32.72], [-9.78, 15.16, 31.95], [-12.01, 12.94, 31.99], [1.71, 3.72, 30.1], [-0.55, 1.46, 30.14], [-10.9, 14.03, 29.58], [-8.7, 16.22, 29.41]], "largest_force_eV_per_A": 0.064}, "run_times": ["structure search with the learned potential PET-MAD and D3 (204 atoms): 169 s on 16 vCPUs (AMD EPYC).", "r²SCAN+rVV10 potentials and edges of a bulk crystal in our DFT code (6 atoms): 5 s on 16 vCPUs (AMD EPYC).", "HSE06 band edges of a bulk crystal in our DFT code (6 atoms): 6 s on 16 vCPUs (AMD EPYC).", "r²SCAN+rVV10 relaxation of a slab in our DFT code, 3 runs (96 to 204 atoms): 120 to 3,020 s each on 16 vCPUs (Intel Xeon).", "r²SCAN+rVV10 single point of a slab in our DFT code (204 atoms): 402 s on 60 vCPUs (Intel Xeon).", "r²SCAN+rVV10 single point of a slab in our DFT code, 2 runs (96 to 108 atoms): 267 to 278 s each on 16 vCPUs (Intel Xeon)."]}